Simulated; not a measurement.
{"formula": "Ca2InVO6", "space_group": "P2_1/c", "property": "band gap", "method": {"name": "HSE06, without phonons or spin–orbit coupling, but for the values that name the coupling", "program": "dft", "known_error": "In our tests on 25 oxides of early transition metals to which it gave 2 to 4 eV, HSE06 missed the measured gap, mostly an edge of absorption, by 0.4 eV on average, and was usually too wide."}, "notes": ["Coordinates of k are in the reciprocal axes of the conventional cell."], "structure": {"cell": {"a": 5.404, "b": 5.593, "c": 9.45, "beta": 125.08}, "sites": [["Ca", "4e", 0.2346, 0.0553, 0.7485], ["In", "2a", 0, 0, 0], ["V", "2d", 0.5, 0, 0.5], ["O", "4e", 0.172, 0.1861, 0.4534], ["O", "4e", 0.2641, 0.7207, 0.446], ["O", "4e", 0.3634, 0.0323, 0.2677]], "relaxed_in": "r²SCAN", "starting_structure": "a guess, made by putting other elements into a known structure and scaling its cell"}, "values": {"band_gap_eV": 3.31, "gap_type": "indirect", "valence_top_at": "zone-boundary point k = (0.5, 0, −1)", "conduction_bottom_at": "Γ", "least_direct_gap_eV": 3.39, "least_direct_gap_at": "zone-boundary point k = (0.5, 0, −1)", "band_gap_with_spin_orbit_eV": 3.31}, "ground_state": {"method": "r²SCAN", "program": "dft", "energy_above_hull_meV_per_atom": 89, "band_gap_eV": 2.3, "magnetic_order": "none"}, "notes_on_the_results": {"notes": ["Spin–orbit coupling doesn't change the gap in r²SCAN on this structure, and so is taken not to change HSE06's."]}, "run_times": {"this_property": ["HSE06 single point with band energies (20 atoms, 54 k-points, bands at 9 k-points): 48 s on 16 vCPUs (AMD EPYC).", "r²SCAN+SOC single point with band energies (20 atoms, 36 k-points, with a search for the band edges over many further k-points): 19 s on 16 vCPUs (AMD EPYC).", "Together these used 18 vCPU-minutes.", "Of these, the runs added for a study of the band edges with spin–orbit coupling (methods run: r²SCAN+SOC) used 5.1 vCPU-minutes.", "A calculation may also rest on runs that weren't added for it."]}}